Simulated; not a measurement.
{"formula": "WTe3", "space_group": "P2_1/c", "property": "Bader charges", "method": {"name": "r²SCAN+rVV10, with Bader's analysis of the density", "program": "our DFT code", "known_error": "In our tests on over 100 crystals, our DFT code's and VASP's mean charges of an element differed by 0.01 e in the median, and by about 0.3 e at most, in perchlorates, where our DFT code's match a calculation with all the electrons."}, "notes": ["Sites are numbered by element in the order of the structure's list, and are given only where an element's atoms differ by 0.05 e or more.", "A Bader charge is not an oxidation state: in a salt it's usually smaller, and in an alloy it also counts how the atoms share the space.", "Our own script averages the atoms' charges, and gives any maximum of the density on a bond between two like atoms of a non-metal or metalloid to those atoms.", "Electrons between the atoms, as in an electride, count as an atom's unless the density has a maximum there.", "The values leave out spin–orbit coupling."], "structure": {"cell": {"a": 8.12, "b": 10.859, "c": 11.233, "beta": 116.13}, "sites": [["W", "4e", 0.0036, -0.0093, 0.1363], ["W", "4e", 0.0311, 0.7369, 0.5186], ["Te", "4e", 0.1752, 0.127, 0.7253], ["Te", "4e", 0.1771, 0.1209, 0.386], ["Te", "4e", 0.2707, 0.1014, 0.0913], ["Te", "4e", 0.2752, 0.5643, 0.0901], ["Te", "4e", 0.2822, 0.6551, 0.4412], ["Te", "4e", 0.2884, 0.6656, 0.7552]], "relaxed_in": "r²SCAN+rVV10", "starting_structure": "a guess, made by putting other elements into another crystal's structure, and relaxing or resizing it with learned potentials"}, "values": {"mean_charges_e": {"W": 0.68, "Te": -0.23}, "charges_of_unlike_sites_e": {"Te1": -0.26, "Te2": -0.27, "Te3": -0.32, "Te4": -0.08, "Te5": -0.24, "Te6": -0.19}, "mean_basin_volumes_Å3": {"W": 16.7, "Te": 31.5}}, "ground_state": {"method": "r²SCAN+rVV10", "program": "our DFT code", "energy_above_hull_meV_per_atom": 79, "magnetic_order": "none"}, "run_times": {"this_property": ["Our DFT code, r²SCAN+rVV10 single point with Bader charges (32 atoms, 120 k-points): 1.8 min on 16 vCPUs (AMD EPYC)."]}}